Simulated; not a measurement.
{"material": "P2₁3 PtAl(111) on P-3m1 Pr₂O₂Se(0001)", "family": "metals on semiconductors and insulators", "design": {"substrate": "Pr2O2Se", "film": "PtAl", "fit": 1}, "method": "One abrupt interface between two stoichiometric slabs in vacuum, at 0 K, with the film strained to the substrate. Indices are on the axes of each space group's standard setting. Each crystal was relaxed beforehand in r²SCAN+rVV10 in VASP. The learned potential PET-MAD ranked its faces and endings, and with D3 chose the arrangement, and but for magnetic metals and some other magnets set the film's thinning and inner displacements and each slab's far face, which DFT holds as they are. r²SCAN+rVV10 in our DFT code (PAW, 480 eV, dipole correction) relaxed up to 6 Å on each side of the interface, and the same atoms of each slab alone, for up to three pairs of endings. The values are those of the pair whose joined cell has the lowest energy in that DFT, once their unlike far faces are allowed for. The joined cells have the same atoms, and what one far face costs more than another is taken from single points of the same method, on slabs as wide as one repeat of the ending, which have those far faces, as the potential relaxed them, under the same top. A pair whose interface has other shares of the elements can't be compared in that way. It is placed by its work of separation less the cost of its two cuts, which is the potential's with the bare slabs' gain in DFT taken off, against a pair that differs from it in nothing else, and where two do, against the one that puts it further forward. Band edges are those of the unstrained bulk crystals in HSE06, plus any spin–orbit shift, lined up by the atoms' potentials in each slab's middle, and followed to the interface along any field there. The spin–orbit shifts of Pr₂O₂Se are from r²SCAN in VASP.", "check_against_measurements": {"summary": "The barriers were compared with published measurements on 249 pairs, whatever face was measured and with a pair's two barriers related by its measured gap, and were 0.45 eV off for electrons and 0.53 for holes (root mean square), with the largest misses on wide gaps. Their differences between two substrates under one metal beat predicting none, though for electrons only narrowly without the gaps of over 5 eV, but those between two metals on one substrate didn't: they were 0.44 eV off against 0.38, though 70% of those measured at 0.2 eV or more had the right sign. The works were compared with those of 62 pairs, mostly from liquid drops on ceramics or glass and then raised by 28% (the median by which the solid metals' calculated surface energies exceed their liquids' measured surface tensions), and were 0.76 J/m² too high on average, most of all on nitrides, SiC and diamond, and their differences were worse than predicting none (1.04 against 0.54 J/m²). The dipole is unchecked. Where two metals' barriers were calculated to differ by 0.65 eV or more, the measured difference was typically a third of that, so a ranking of metals is the calculation's, and may not hold in real contacts. The 25 electron barriers that were calculated at 0.6 eV or less, with 1.5 eV or more for holes, were 0.5 eV too low on average. About a fifth of the library was added after this comparison: most of its magnets, ordered alloys and semimetals, every crystal of over 24 atoms, and those with Pr, Nd or a noble gas. Eleven electron barriers with those metals, seven of them Cr's, were then 0.77 eV off, or 0.43 without Cr on BN, which was 2.2 eV too low. Three more were stopped unfinished.", "properties": {"electron barrier": {"bar": "missed, with an error in a change of substrate of 0.63 eV, against a bar of 0.40 and 1.31 for predicting no change", "least_change_taken_as_resolved": "0.65 eV"}, "hole barrier": {"bar": "missed, with an error in a change of substrate of 0.80 eV, against a bar of 0.40 and 1.71 for predicting no change", "least_change_taken_as_resolved": "0.8 eV"}}, "failed": {"a barrier's change between two metals on one substrate": "an error of 0.44 eV, against a bar of 0.40 and 0.38 for predicting no change", "work of separation": "an error in a change of 1.04 J/m², against a bar of 0.45 and 0.54 for predicting no change"}}, "known_limit": "Against measurements of liquid metals on crystals with a gap, this method's works of separation did worse than predicting no change. They are those of ideal, clean faces, and can be many times the measured ones, above all on diamond, SiC and nitrides.", "warnings": ["The 4f electrons of Pr are held in the core, as for a trivalent atom, by pslibrary's PAW files with an added f projector that was set by agreement with VASP.", "In real Pr₂O₂Se, 4f levels can lie inside this gap, which may then be narrower, and neither code has them.", "Nothing tests how far the two crystals would react in time, or whether this interface could be grown. Other faces, endings or oxygen contents can give very different values."], "caution": "Some of these results are doubtful; see the notes after them.", "substrate": {"formula": "Pr2O2Se", "space_group": "P-3m1", "lattice_lengths_A": [4.028, 4.028, 7.082], "face": "(0001)", "cells_in_the_ending": 1, "outer_planes_before_relaxing": "O, Pr at 0.6 Å, Se at 2.7 Å", "on_the_relaxed_bare_face": "each element's outermost atom lies at a depth of 0.0 Å for O, 0.6 Å for Pr and 2.6 Å for Se", "hse06_gap_eV": 3.0, "r2scan_rvv10_gap_without_spin_orbit_coupling_eV": 2.47, "spin_orbit_coupling_included": true, "bare_ionisation_energy_eV": 4.86, "bare_electron_affinity_eV": 1.85}, "film": {"formula": "PtAl", "space_group": "P2_13", "lattice_lengths_A": [4.869, 4.869, 4.869], "face": "(111)", "cells_in_the_ending": 1, "outer_planes_before_relaxing": "Al, Pt₃ at 0.9 Å, Al₃ at 1.8 Å, PtAl at 2.7 Å", "on_the_relaxed_bare_face": "each element's outermost atom lies at a depth of 0.0 Å for Al and 0.7 Å for Pt", "note": "The lattice lengths are the unstrained crystal's, and the bare levels the strained film's.", "bare_work_function_eV": 4.76}, "fit": "1 cell of PtAl(111) on 3 of Pr₂O₂Se(0001), with [10-1] along [1-100], in 42.2 Å² and 85 atoms; the film is strained by +1.3% and +1.3% in the plane and −1.1% along its normal", "values": {"electron_barrier_eV": 1.81, "hole_barrier_eV": 1.19, "work_of_separation_J_per_m2": 1.49, "shortest_distance_across_A": 1.75, "interface_dipole_eV": 1.09}, "standard_errors": {"work_of_separation_J_per_m2": 0.05, "electron_barrier_eV": 0.09, "hole_barrier_eV": 0.09, "interface_dipole_eV": 0.32, "shortest_distance_across_A": 0.21}, "definitions": {"electron_barrier_eV": "The substrate's conduction edge less the Fermi level.", "hole_barrier_eV": "The Fermi level less the substrate's valence edge.", "work_of_separation_J_per_m2": "The energy to part the interface into two relaxed slabs, with the film still strained.", "shortest_distance_across_A": "The shortest distance between an atom of the substrate and one of the film.", "interface_dipole_eV": "How far joining raises the film's levels against the substrate's, from where a common vacuum level puts them.", "standard_errors": "Rough allowances for tied endings, a field in a slab, charge in r²SCAN's bands or a semimetal's gap on the k-mesh. They aren't statistical, and leave out the method's own error."}, "search": ["the learned potential PET-MAD, with D3's dispersion, relaxed 48 placings of 3 pairs of endings, and has a work of separation of 1.64 J/m² for this one", "Pr₂O₂Se ends, before relaxing and in one cell of its face, in O, Pr at 0.6 Å, Se at 2.7 Å", "PtAl ends, before relaxing and in one cell of its face, in Al, Pt₃ at 0.9 Å, Al₃ at 1.8 Å, PtAl at 2.7 Å", "PtAl is chiral, and the search may have laid it in either hand", "the potential has no spin, and was given La in place of Pr"], "other_endings": ["in the same DFT with PtAl ending in Pt₃, Al₃ at 0.9 Å, PtAl at 1.8 Å, Pt₃ at 2.8 Å, which ranks 0.00 J/m² behind: electron barrier 1.63 eV, hole barrier 1.37 eV, dipole +1.72 eV and work of separation 1.58 J/m², with a bare work function of 5.20 eV for PtAl and Pt–O nearest across (its joined cell's furthest atom, of Pt, moved 0.26 Å)", "in the same DFT with PtAl ending in PtAl, Pt₃ at 1.1 Å, Al₃ at 1.9 Å, PtAl at 2.9 Å, which ranks 0.15 J/m² behind: electron barrier 1.57 eV, hole barrier 1.43 eV, dipole +1.20 eV and work of separation 1.74 J/m², with a bare work function of 4.62 eV for PtAl and Al–O nearest across (its joined cell's furthest atom, of O, moved 0.35 Å)", "another pair of endings ties with the first in this ranking, so its values could have come first"], "bonding": "shortest distance across 1.75 Å (Al–O, the film's atom first); contacts within 1.17 times their covalent radii and 0.7 Å of both atoms' shortest: Al–O 2.4 per nm² at 1.75 Å, Pt–Pr 14.2 per nm² at 3.69–3.87 Å", "structure": {"cell_A": [[0.0, 6.977, 0.0], [-6.043, -3.489, 0.0], [0.0, 0.0, 48.0]], "symbols": "O Pr Se Pr O O Pr Se Pr O O Pr Se Pr O O Pr Se Pr O O Pr Se Pr O O Pr Se Pr O O Pr Se Pr O O Pr Se Pr O O Pr Se Pr O Pt Al Al Al Pt Pt Pt Al Pt Al Al Al Pt Pt Pt Al Pt Al Al Al Pt Pt Pt Al Pt Al Al Al Pt Pt Pt Al Pt Al Al Al Pt Pt Pt Al", "substrate_atoms": 45, "positions_from_the_learned_potential_A": [[-4.03, 2.32, 6.74], [-2.02, 1.16, 7.3], [-4.03, 0.0, 9.39], [-4.03, 2.33, 11.48], [-2.01, 1.16, 12.1], [-4.03, 2.33, 13.88], [-2.01, 1.16, 14.49], [-4.03, 0.0, 16.53], [-4.03, 2.33, 18.57], [-2.01, 1.16, 19.18], [-4.03, 2.33, 20.96], [-2.02, 1.16, 21.61], [-4.0, 0.01, 23.66], [-4.14, 2.38, 25.79], [-2.02, 1.16, 26.32], [-0.0, 2.32, 6.74], [-4.03, -2.33, 7.3], [-0.0, 0.0, 9.39], [-0.0, 2.33, 11.48], [-4.03, -2.33, 12.1], [-0.0, 2.33, 13.88], [-4.03, -2.33, 14.49], [0.0, 0.0, 16.53], [-0.0, 2.33, 18.57], [-4.03, -2.33, 19.18], [-0.0, 2.33, 20.96], [-4.03, -2.32, 21.62], [-0.03, 0.03, 23.66], [-5.95, -1.1, 25.79], [-4.03, 4.65, 26.19], [-2.02, 5.81, 6.74], [-0.0, 4.65, 7.3], [-2.02, 3.49, 9.39], [-2.01, 5.81, 11.48], [-0.0, 4.65, 12.1], [-2.01, 5.81, 13.88], [-0.0, 4.65, 14.49], [-2.01, 3.49, 16.53], [-2.01, 5.81, 18.57], [-0.0, 4.65, 19.18], [-2.01, 5.81, 20.96], [-0.0, 4.65, 21.62], [-2.03, 3.45, 23.66], [-2.01, 5.69, 25.78], [-0.0, 4.65, 26.03], [-0.0, 4.64, 41.26], [-3.78, 1.84, 40.66], [-0.54, 2.33, 40.66], [-1.74, -0.72, 40.67], [-2.49, 3.89, 39.92], [-5.45, 3.68, 39.92], [-4.15, -0.62, 39.92], [-6.04, 1.15, 38.9], [-2.02, 1.15, 38.87], [-5.64, -1.68, 37.95], [-2.65, -1.27, 37.95], [-3.79, 2.91, 37.95], [-4.4, 0.5, 37.09], [-1.39, 3.54, 37.09], [-0.26, 6.4, 37.09], [-2.02, 1.15, 36.22], [-4.03, 4.64, 36.05], [-1.64, 5.3, 35.19], [-4.65, 2.24, 35.19], [-5.79, -0.6, 35.19], [-0.37, 0.48, 34.32], [-3.42, 0.06, 34.32], [-2.26, 2.91, 34.32], [-4.03, 4.64, 33.44], [-0.0, 4.64, 33.27], [-3.66, 1.82, 32.41], [-0.61, 2.24, 32.41], [-1.77, -0.61, 32.41], [-2.41, 3.99, 31.55], [-5.4, 3.57, 31.54], [-4.27, -0.62, 31.54], [-0.0, 4.64, 30.69], [-2.02, 1.15, 30.6], [-5.68, -1.69, 29.53], [-2.64, -1.24, 29.53], [-3.76, 2.89, 29.53], [-4.41, 0.47, 28.82], [-1.4, 3.57, 28.82], [-0.23, 6.39, 28.81], [-2.01, 1.15, 28.07]], "relaxed_positions_A": [[-4.03, 2.32, 6.74], [-2.02, 1.16, 7.3], [-4.03, 0.0, 9.39], [-4.03, 2.33, 11.48], [-2.01, 1.16, 12.1], [-4.03, 2.33, 13.88], [-2.01, 1.16, 14.49], [-4.03, 0.0, 16.53], [-4.03, 2.33, 18.57], [-2.01, 1.16, 19.18], [-4.03, 2.33, 20.96], [-2.01, 1.16, 21.57], [-3.99, 0.01, 23.61], [-4.12, 2.38, 25.66], [-2.02, 1.16, 26.3], [-0.0, 2.32, 6.74], [-4.03, -2.33, 7.3], [-0.0, 0.0, 9.39], [0.0, 2.33, 11.48], [-4.03, -2.33, 12.1], [0.0, 2.33, 13.88], [-4.03, -2.33, 14.49], [0.0, 0.0, 16.53], [0.0, 2.33, 18.57], [-4.03, -2.33, 19.18], [0.0, 2.33, 20.96], [-4.03, -2.33, 21.58], [-0.02, 0.02, 23.61], [-5.95, -1.11, 25.66], [-4.03, 4.65, 26.14], [-2.02, 5.81, 6.74], [-0.0, 4.65, 7.3], [-2.02, 3.49, 9.39], [-2.01, 5.81, 11.48], [0.0, 4.65, 12.1], [-2.01, 5.81, 13.88], [0.0, 4.65, 14.49], [-2.01, 3.49, 16.53], [-2.01, 5.81, 18.57], [0.0, 4.65, 19.18], [-2.01, 5.81, 20.96], [0.0, 4.65, 21.58], [-2.02, 3.45, 23.61], [-2.01, 5.71, 25.66], [-0.0, 4.65, 26.01], [-0.01, 4.64, 41.23], [-3.79, 1.84, 40.64], [-0.54, 2.33, 40.64], [-1.74, -0.72, 40.64], [-2.5, 3.89, 39.89], [-5.46, 3.68, 39.89], [-4.16, -0.62, 39.89], [-6.05, 1.15, 38.87], [-2.02, 1.15, 38.84], [-5.65, -1.68, 37.92], [-2.66, -1.27, 37.92], [-3.8, 2.91, 37.92], [-4.4, 0.5, 37.06], [-1.4, 3.54, 37.06], [-0.27, 6.4, 37.06], [-2.02, 1.15, 36.19], [-4.03, 4.64, 36.02], [-1.65, 5.3, 35.16], [-4.65, 2.24, 35.16], [-5.8, -0.6, 35.16], [-0.38, 0.48, 34.29], [-3.42, 0.06, 34.29], [-2.26, 2.91, 34.29], [-4.04, 4.64, 33.41], [-0.0, 4.64, 33.25], [-3.67, 1.82, 32.38], [-0.62, 2.25, 32.39], [-1.77, -0.61, 32.39], [-2.41, 4.02, 31.52], [-5.39, 3.56, 31.51], [-4.3, -0.61, 31.53], [-0.0, 4.65, 30.68], [-2.01, 1.16, 30.58], [-5.69, -1.69, 29.5], [-2.64, -1.22, 29.5], [-3.75, 2.88, 29.5], [-4.42, 0.49, 28.83], [-1.38, 3.58, 28.82], [-0.23, 6.38, 28.82], [-2.01, 1.16, 28.05]], "largest_force_eV_per_A": 0.005}, "notes_on_the_results": {"warnings": ["The pairs of endings don't all have the same shares of the elements at their interfaces. Between those that differ, the true order depends on the elements' chemical potentials, which the ranking leaves out.", "The comparison with measurements ranked the pairs of endings by their works of separation less the learned potential's costs of cutting their faces, and wasn't repeated with this ranking."]}, "run_times": ["structure search with the learned potential PET-MAD and D3 (85 atoms): 174 s on 16 vCPUs (AMD EPYC).", "r²SCAN+rVV10 potentials and edges of a bulk crystal in our DFT code (5 atoms): 7 s on 16 vCPUs (AMD EPYC).", "HSE06 band edges of a bulk crystal in our DFT code (5 atoms): 22 s on 16 vCPUs (AMD EPYC).", "r²SCAN+rVV10 relaxation of a slab in our DFT code, 7 runs (40 to 85 atoms): 56 to 1,126 s each on 16 vCPUs (AMD EPYC, Intel Xeon).", "r²SCAN+rVV10 single point of a slab in our DFT code, 7 runs (40 to 85 atoms): 41 to 466 s each on 16 vCPUs (AMD EPYC, Intel Xeon).", "r²SCAN+rVV10 single points of two or three slabs that differ in their far faces, for the ranking, in our DFT code (40 to 48 atoms): 364 s on 16 vCPUs (Intel Xeon).", "HSE06 band edges of Pr₂O₂Se, at listed points and over the zone, in our DFT code (5 atoms): 13 s on 16 vCPUs (AMD EPYC)."]}